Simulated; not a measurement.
{"series": "Selective deposition: MoCl₅ [molybdenum pentachloride] on a layer of CF₃COOH [trifluoroacetic acid] on each surface", "what_changes": "the surface", "about": "These values are gathered from the members' own records, and the series may have further members that aren't given here. A pair of members is compared in the methods that have both. The methods disagree on it if two put it in opposite orders, each by more than any stated margin, and it's otherwise too close to tell if one is within that margin. Signs are counted likewise. A percentage is null where the mean size is within the margin. Agreement between methods doesn't show that they're right.", "quantities": [{"quantity": "the whole precursor's adsorption energy on the full layer, in eV", "methods_and_checks": ["Plane-wave PAW DFT on slabs in the DFT code. Learned potentials proposed the structures, r²SCAN+rVV10 converged them, and any other method is a single point on those. Energies have no zero-point terms. Each member has the fastest of its searched reactions, by transition-state theory at 250 °C and 10 Pa, so the sort can change along the series. A product can fall back until its by-product leaves, or until a further step uses it up, which is assumed to take a second. An H atom that splits off an arriving molecule on a metal is assumed not to return. The layer is one packing in a small periodic cell, on an ideal slab, and a missing molecule repeats in every cell. A real layer has a range of gaps, and boundaries and dirt, and can spread aside to make room. A co-reactant can also change it, as by hydrolysing a silane's remaining ligands. So these numbers don't say whether a real film grows. No barrier in a layer has been checked against a measurement. Forty cases on layers were searched again, from another seed and with twice the effort. In r²SCAN+rVV10, 76 bound states moved by 0.06 eV on average (5% of the binding), and three were lower by 0.2 to 0.9 eV. 126 reactions' tops moved by 0.15 eV (13% of their mean distance from the gas's level): 12 were lower by 0.2 to 1.3 eV, and 14 higher by 0.2 to 1.0. So the fastest rate at 250 °C moved over a hundredfold on 17 of 75 faces. Both searches share their potentials and their rules for sites, and can miss the same path. These are calculated steps on ideal slabs, and no forecast of whether or where a film grows, even where the methods agree. A rule that we built on such steps called 22 of 50 published cases of selective deposition rightly (44%), where always saying “no selectivity” gets 25."], "members": [{"member": "amorphous Al₂O₃ with 7.2 OH per nm²", "r²SCAN+rVV10": -0.87, "rev-vdW-DF2": -0.56, "optB88-vdW": -0.96, "HSE06-D3(BJ)": -0.76}, {"member": "amorphous SiO₂ with 4.1 OH per nm²", "r²SCAN+rVV10": -0.68, "rev-vdW-DF2": -0.48, "optB88-vdW": -0.75, "HSE06-D3(BJ)": -0.56}, {"member": "amorphous Si₃N₄ with 4.3 NH₂ and 4.3 NH per nm²", "r²SCAN+rVV10": -0.7, "rev-vdW-DF2": -0.5, "optB88-vdW": -0.82, "HSE06-D3(BJ)": -0.64}, {"member": "bare Mo(110)", "r²SCAN+rVV10": -0.72, "rev-vdW-DF2": -0.56, "optB88-vdW": -0.83}, {"member": "bare W(110)", "note": "No sound bound state of the whole precursor was found, but a pose reacted as DFT relaxed it."}]}, {"quantity": "the energy of the fastest reaction's top on the full layer, from the reactants, in eV", "methods_and_checks": ["Plane-wave PAW DFT on slabs in the DFT code. Learned potentials proposed the structures, r²SCAN+rVV10 converged them, and any other method is a single point on those. Energies have no zero-point terms. Each member has the fastest of its searched reactions, by transition-state theory at 250 °C and 10 Pa, so the sort can change along the series. A product can fall back until its by-product leaves, or until a further step uses it up, which is assumed to take a second. An H atom that splits off an arriving molecule on a metal is assumed not to return. The layer is one packing in a small periodic cell, on an ideal slab, and a missing molecule repeats in every cell. A real layer has a range of gaps, and boundaries and dirt, and can spread aside to make room. A co-reactant can also change it, as by hydrolysing a silane's remaining ligands. So these numbers don't say whether a real film grows. No barrier in a layer has been checked against a measurement. Forty cases on layers were searched again, from another seed and with twice the effort. In r²SCAN+rVV10, 76 bound states moved by 0.06 eV on average (5% of the binding), and three were lower by 0.2 to 0.9 eV. 126 reactions' tops moved by 0.15 eV (13% of their mean distance from the gas's level): 12 were lower by 0.2 to 1.3 eV, and 14 higher by 0.2 to 1.0. So the fastest rate at 250 °C moved over a hundredfold on 17 of 75 faces. Both searches share their potentials and their rules for sites, and can miss the same path. These are calculated steps on ideal slabs, and no forecast of whether or where a film grows, even where the methods agree. A rule that we built on such steps called 22 of 50 published cases of selective deposition rightly (44%), where always saying “no selectivity” gets 25."], "members": [{"member": "amorphous Al₂O₃ with 7.2 OH per nm²", "note": "O–H* + MoCl₅ → O–MoCl₄* + HCl. Somewhere on its path other bonds changed too, or an inhibitor was pushed up.", "r²SCAN+rVV10": 1.2, "rev-vdW-DF2": 1.52, "optB88-vdW": 1.16, "HSE06-D3(BJ)": 1.36}, {"member": "amorphous SiO₂ with 4.1 OH per nm²", "note": "[C₂F₃O₂]* + MoCl₅ → Cl* + [C₂F₃O₂]MoCl₄, where the inhibitor's group is in square brackets.", "r²SCAN+rVV10": 1.18, "rev-vdW-DF2": 1.28, "optB88-vdW": 0.9, "HSE06-D3(BJ)": 1.35}, {"member": "amorphous Si₃N₄ with 4.3 NH₂ and 4.3 NH per nm²", "note": "N–H* + MoCl₅ → N–MoCl₄* + HCl.", "r²SCAN+rVV10": 1.35, "rev-vdW-DF2": 1.63, "optB88-vdW": 1.29, "HSE06-D3(BJ)": 1.53}, {"member": "bare Mo(110)", "note": "[O]* + MoCl₅ → Cl* + [O]MoCl₄, where the inhibitor's group is in square brackets.", "r²SCAN+rVV10": -0.03, "rev-vdW-DF2": 0.01, "optB88-vdW": -0.24}, {"member": "bare W(110)", "note": "MoCl₅ → its products* (Mo–Cl parted). It's taken to have no barrier, which DFT didn't test."}]}, {"quantity": "the whole precursor's adsorption energy on the layer with one molecule missing, in eV", "methods_and_checks": ["Plane-wave PAW DFT on slabs in the DFT code. Learned potentials proposed the structures, r²SCAN+rVV10 converged them, and any other method is a single point on those. Energies have no zero-point terms. Each member has the fastest of its searched reactions, by transition-state theory at 250 °C and 10 Pa, so the sort can change along the series. A product can fall back until its by-product leaves, or until a further step uses it up, which is assumed to take a second. An H atom that splits off an arriving molecule on a metal is assumed not to return. The layer is one packing in a small periodic cell, on an ideal slab, and a missing molecule repeats in every cell. A real layer has a range of gaps, and boundaries and dirt, and can spread aside to make room. A co-reactant can also change it, as by hydrolysing a silane's remaining ligands. So these numbers don't say whether a real film grows. No barrier in a layer has been checked against a measurement. Forty cases on layers were searched again, from another seed and with twice the effort. In r²SCAN+rVV10, 76 bound states moved by 0.06 eV on average (5% of the binding), and three were lower by 0.2 to 0.9 eV. 126 reactions' tops moved by 0.15 eV (13% of their mean distance from the gas's level): 12 were lower by 0.2 to 1.3 eV, and 14 higher by 0.2 to 1.0. So the fastest rate at 250 °C moved over a hundredfold on 17 of 75 faces. Both searches share their potentials and their rules for sites, and can miss the same path. These are calculated steps on ideal slabs, and no forecast of whether or where a film grows, even where the methods agree. A rule that we built on such steps called 22 of 50 published cases of selective deposition rightly (44%), where always saying “no selectivity” gets 25."], "members": [{"member": "amorphous Al₂O₃ with 7.2 OH per nm²", "r²SCAN+rVV10": -1.27, "rev-vdW-DF2": -0.98, "optB88-vdW": -1.32, "HSE06-D3(BJ)": -1.21}, {"member": "amorphous SiO₂ with 4.1 OH per nm²", "r²SCAN+rVV10": -0.73, "rev-vdW-DF2": -0.58, "optB88-vdW": -0.89, "HSE06-D3(BJ)": -0.78}, {"member": "amorphous Si₃N₄ with 4.3 NH₂ and 4.3 NH per nm²", "r²SCAN+rVV10": -1.12, "rev-vdW-DF2": -0.88, "optB88-vdW": -1.21, "HSE06-D3(BJ)": -1.14}, {"member": "bare Mo(110)", "r²SCAN+rVV10": -2.51, "rev-vdW-DF2": -1.78, "optB88-vdW": -1.78}, {"member": "bare W(110)", "r²SCAN+rVV10": -2.65, "rev-vdW-DF2": -2.06, "optB88-vdW": -2.21}]}, {"quantity": "the energy of the fastest reaction's top on the layer with one molecule missing, from the reactants, in eV", "methods_and_checks": ["Plane-wave PAW DFT on slabs in the DFT code. Learned potentials proposed the structures, r²SCAN+rVV10 converged them, and any other method is a single point on those. Energies have no zero-point terms. Each member has the fastest of its searched reactions, by transition-state theory at 250 °C and 10 Pa, so the sort can change along the series. A product can fall back until its by-product leaves, or until a further step uses it up, which is assumed to take a second. An H atom that splits off an arriving molecule on a metal is assumed not to return. The layer is one packing in a small periodic cell, on an ideal slab, and a missing molecule repeats in every cell. A real layer has a range of gaps, and boundaries and dirt, and can spread aside to make room. A co-reactant can also change it, as by hydrolysing a silane's remaining ligands. So these numbers don't say whether a real film grows. No barrier in a layer has been checked against a measurement. Forty cases on layers were searched again, from another seed and with twice the effort. In r²SCAN+rVV10, 76 bound states moved by 0.06 eV on average (5% of the binding), and three were lower by 0.2 to 0.9 eV. 126 reactions' tops moved by 0.15 eV (13% of their mean distance from the gas's level): 12 were lower by 0.2 to 1.3 eV, and 14 higher by 0.2 to 1.0. So the fastest rate at 250 °C moved over a hundredfold on 17 of 75 faces. Both searches share their potentials and their rules for sites, and can miss the same path. These are calculated steps on ideal slabs, and no forecast of whether or where a film grows, even where the methods agree. A rule that we built on such steps called 22 of 50 published cases of selective deposition rightly (44%), where always saying “no selectivity” gets 25."], "members": [{"member": "amorphous Al₂O₃ with 7.2 OH per nm²", "note": "O–H* + MoCl₅ → O–MoCl₄* + HCl.", "r²SCAN+rVV10": -0.49, "rev-vdW-DF2": -0.26, "optB88-vdW": -0.6, "HSE06-D3(BJ)": -0.43}, {"member": "amorphous SiO₂ with 4.1 OH per nm²", "note": "O–H* + MoCl₅ → O–MoCl₄* + HCl.", "r²SCAN+rVV10": 0.34, "rev-vdW-DF2": 0.53, "optB88-vdW": 0.19, "HSE06-D3(BJ)": 0.4}, {"member": "amorphous Si₃N₄ with 4.3 NH₂ and 4.3 NH per nm²", "note": "N–H* + MoCl₅ → N–MoCl₄* + HCl.", "r²SCAN+rVV10": 0.18, "rev-vdW-DF2": 0.38, "optB88-vdW": 0.07, "HSE06-D3(BJ)": 0.2}, {"member": "bare Mo(110)", "note": "MoCl₅ → its products* (Mo–Cl parted). It's taken to have no barrier, which DFT didn't test. Its product has no bond to the surface, and may desorb."}, {"member": "bare W(110)", "note": "MoCl₅ → its products* (Mo–Cl parted). It's taken to have no barrier, which DFT didn't test."}]}]}